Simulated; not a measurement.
{"subject": "Diffusion of P along the Σ5 (310)[001] symmetric tilt boundary of Mo (bcc)", "series": ["Solutes and the host's own atoms diffusing along the Σ5 (310)[001] symmetric tilt boundary of Mo (bcc), in which the moving element changes", "Diffusion of P along grain boundaries of Mo (bcc), in which the boundary changes", "Diffusion of P along the Σ5 (310)[001] symmetric tilt boundary of metals, in which the host changes"], "method": "Plane-wave PAW r²SCAN, at a cutoff of 450 eV, with no spin–orbit coupling, zero-point energy, tunnelling or entropy. The periodic cell has 130 sites and one defect, 9.3 Å from its images. Its size is fixed, as are the atoms at its second boundary, 13.2 Å away. The perfect crystal's cell has 128 sites, and meshes that are about as dense. A learned potential proposed the defect's forms and the hops between them, some of several atoms at once, within about 4.5 Å of the boundary. An optimiser of ours then relaxed on r²SCAN's forces the forms that might be lowest, and the forms and saddles of the lowest routes, aiming at 0.03 eV/Å, on 5 k-points and with a Gaussian smearing of 0.25 eV. Those runs had no spin. It passed by those of the host's hops that the potential, corrected by the case's DFT results, put about 0.3 eV or more under their route's top. Hops in which atoms pass from site to site in a ring round the cell were left out. Each relaxed hop was traced from end to end, in steps that move no atom by more than about 1 Å, so a short one may have no points but its ends and its top. No frequencies were calculated. Each energy is a single point on 26 k-points, with a search for lower electronic states, extrapolated from a smearing of 0.15 eV. There the program solves a few k-points and interpolates to the rest, and the search's trials take a coarser mesh. The other methods are such single points on r²SCAN's deciding structures, on 26 k-points, scaled to their own volume of Mo: PBEsol (300 eV, lengths × 0.9932) and RPBE (300 eV, lengths × 1.008). Lengths, charges and moments are r²SCAN's. A route is a chain of hops that carries P on without end, at least partly along the named direction, and its migration barrier is its highest point over that defect's lowest form. A guest and its vacancy or extra atom travel together, within about half the cell's width, so routes on which they part are left out. Each activation energy counts from the lowest state in its own cell, so where the boundary binds the mover it can have a higher one than the crystal and still carry more. An activation energy adds the cost of forming that defect from the lowest state of P in the same cell, with the host's atoms taken from or given to the perfect crystal.", "known_errors": "In random cases without a gap, a second search, twice as hard and on another potential, changed the easiest direction's value by 0.03 eV on average (2% of the mean value), and by over 0.1 eV in 4 of 32, and the other direction's by 0.02 eV on average (1% of the mean value), and by over 0.1 eV in 3 of 32. In tests, mostly of metals' grain boundaries, a new search in a cell of about twice the area changed the easiest direction's value by 0.15 eV on average (8% of the mean value), and by over 0.1 eV in 7 of 12, and the other direction's by 0.13 eV on average (6% of the mean value), and by over 0.1 eV in 3 of 11. One ordered boundary or interface at 0 K isn't a real one, which is more disordered and has many routes.", "lab_check": "This sort missed its lab check, of activation energies in metals. Differences between guests in one metal were off by 0.41 eV, or 148% of their measured size. Differences between metals' self-diffusion were off by 0.50 eV, or 54% of their measured size. Most guests' measurements are of the triple product, which includes segregation, and were compared with the route's top over the guest in the perfect crystal. The median of three of our higher-energy boundaries stood for a polycrystal. Each was taken in its easiest direction, though a real polycrystal needs the harder ones too.", "clean_boundary": {"method": "r²SCAN", "crystal": "bcc", "sigma": 5, "disorientation_deg": 36.87, "energy_J_m2": 1.835, "excess_volume_A": 0.24, "work_of_separation_J_m2": 4.91, "roomiest_hole_radius_A": 2.19, "roomiest_hole_radius_in_the_bulk_A": 1.76, "repeat_in_coincidence_cells": 1, "found_by": "A search of 1,734 trials on interatomic potentials, ranked by the learned PET-MAD, varied the grains' slide, the boundary's number of atoms and its repeat, at the crystal's composition. r²SCAN relaxed the lowest candidates, and this is the lowest of those that ended soundly, or the simplest that ties with it."}, "in_the_perfect_crystal": [{"defect": "P on a site", "searched": {"PET-MAD": {"starts": 5, "forms": 1}, "r²SCAN": {"forms": 1}}, "forms": [{"form": "A", "P": {"neighbours_A": {"Mo": [2.72, 2.72, 2.72, 2.72, 2.72, 2.72, 2.72, 2.72, 3.14, 3.14, 3.14, 3.14, 3.14, 3.14]}, "next_atom_beyond_those_A": 4.45, "Voronoi_volume_A3": 15.5, "from_the_nearest_Mo_site_A": 0.0, "Bader_charge_e": -1.04}, "over_the_lowest_form_eV": {"r²SCAN": 0.0}}], "lowest_form_over_the_lowest_state_of_P_here_eV": {"r²SCAN": 0.0, "PBEsol": 0.0, "RPBE": 0.0}}, {"defect": "P in place of Mo, with one Mo vacancy", "searched": {"PET-MAD": {"starts": 25, "forms": 6, "paths": 16}, "r²SCAN": {"forms": 2, "paths": 2}}, "forms": [{"form": "A", "P": {"neighbours_A": {"Mo": [2.65, 2.65, 2.66, 2.78, 2.78, 2.79, 2.88, 2.99, 2.99, 3.0, 3.25, 3.25, 3.25]}, "next_atom_beyond_those_A": 4.29, "Voronoi_volume_A3": 17.2, "from_the_nearest_Mo_site_A": 0.19, "Bader_charge_e": -0.99}, "emptiest_Mo_site_before_it_was_emptied": {"neighbours_A": {"Mo": [2.73, 2.73, 2.73, 2.73, 2.73, 2.73, 2.73, 2.73, 3.15, 3.15, 3.15, 3.15, 3.15, 3.15]}, "next_atom_beyond_those_A": 4.46, "Voronoi_volume_A3": 15.6}, "nearest_atom_to_that_site_now_A": 2.54, "P_to_that_A": 2.54, "over_the_lowest_form_eV": {"r²SCAN": 0.0}}, {"form": "B", "P": {"neighbours_A": {"Mo": [2.66, 2.66, 2.66, 2.66, 2.76, 2.76, 2.77, 2.77, 3.12, 3.13, 3.13, 3.13, 3.23]}, "next_atom_beyond_those_A": 4.37, "Voronoi_volume_A3": 15.7, "from_the_nearest_Mo_site_A": 0.08, "Bader_charge_e": -1.08}, "emptiest_Mo_site_before_it_was_emptied": {"neighbours_A": {"Mo": [2.73, 2.73, 2.73, 2.73, 2.73, 2.73, 2.73, 2.73, 3.15, 3.15, 3.15, 3.15, 3.15, 3.15]}, "next_atom_beyond_those_A": 4.46, "Voronoi_volume_A3": 15.6}, "nearest_atom_to_that_site_now_A": 2.7, "P_to_that_A": 3.07, "over_the_lowest_form_eV": {"r²SCAN": 0.15}}], "lowest_form_over_the_lowest_state_of_P_here_eV": {"r²SCAN": 2.67, "PBEsol": 2.69, "RPBE": 2.44}, "main_hops": [{"hop": 1, "between_forms": ["A", "A"], "atoms_that_move_A": [["P", 2.36]], "P_at_the_top": {"neighbours_A": {"Mo": [2.58, 2.58, 2.58, 2.58, 2.58, 2.59]}, "next_atom_beyond_those_A": 3.43, "Voronoi_volume_A3": 18.7, "Bader_charge_e": -0.85}, "top_over_its_two_ends_eV": {"r²SCAN": [0.28, 0.28]}, "top_over_the_lowest_form_eV": {"r²SCAN": 0.28}}, {"hop": 2, "between_forms": ["A", "B"], "atoms_that_move_A": [["Mo", 2.67]], "Mo_at_the_top": {"neighbours_A": {"Mo": [2.62, 2.62, 2.72, 2.73, 2.74], "P": [2.62]}, "next_atom_beyond_those_A": 3.14, "Voronoi_volume_A3": 19.2, "Bader_charge_e": 0.23}, "top_over_its_two_ends_eV": {"r²SCAN": [1.37, 1.22]}, "top_over_the_lowest_form_eV": {"r²SCAN": 1.37}}], "lowest_route_in_any_direction": {"hops_in_a_repeat": 5, "repeat_A": 2.74, "highest_hop": 2, "migration_barrier_eV": {"r²SCAN": 1.37, "PBEsol": 1.21, "RPBE": 1.18}}}, {"defect": "P as an interstitial, or on a site beside an interstitial Mo atom", "searched": {"PET-MAD": {"starts": 39, "forms": 2, "paths": 25}, "r²SCAN": {"forms": 1, "paths": 1}}, "forms": [{"form": "A", "P": {"neighbours_A": {"Mo": [2.16, 2.16, 2.31, 2.31, 2.31, 2.31]}, "next_atom_beyond_those_A": 3.55, "Voronoi_volume_A3": 11.5, "from_the_nearest_Mo_site_A": 1.58, "Bader_charge_e": -1.06}, "over_the_lowest_form_eV": {"r²SCAN": 0.0}}], "lowest_form_over_the_lowest_state_of_P_here_eV": {"r²SCAN": 3.84, "PBEsol": 4.06, "RPBE": 3.55}, "main_hops": [{"hop": 1, "between_forms": ["A", "A"], "atoms_that_move_A": [["P", 1.57]], "P_at_the_top": {"neighbours_A": {"Mo": [2.19, 2.2, 2.2, 2.21, 2.74, 2.76, 2.78, 2.81]}, "next_atom_beyond_those_A": 3.65, "Voronoi_volume_A3": 12.1, "Bader_charge_e": -0.94}, "top_over_its_two_ends_eV": {"r²SCAN": [0.38, 0.38]}, "top_over_the_lowest_form_eV": {"r²SCAN": 0.38}}], "lowest_route_in_any_direction": {"hops_in_a_repeat": 2, "repeat_A": 3.15, "highest_hop": 1, "migration_barrier_eV": {"r²SCAN": 0.38, "PBEsol": 0.3, "RPBE": 0.31}}}], "at_the_boundary": [{"defect": "P on a site", "searched": {"PET-MAD": {"starts": 21, "forms": 5}, "r²SCAN": {"forms": 2}}, "forms": [{"form": "A", "P": {"height_A": 1.37, "neighbours_A": {"Mo": [2.47, 2.51, 2.53, 2.59, 2.65, 2.68, 2.92, 2.97, 2.98, 2.99]}, "next_atom_beyond_those_A": 3.38, "Voronoi_volume_A3": 15.3, "from_the_nearest_Mo_site_A": 0.29, "Bader_charge_e": -1.07}, "over_the_lowest_form_eV": {"r²SCAN": 0.0}}], "lowest_form_over_the_lowest_state_of_P_here_eV": {"r²SCAN": 0.35, "PBEsol": 0.37, "RPBE": 0.41}}, {"defect": "P in place of Mo, with one Mo vacancy", "not_calculated": "The learned potential put this defect's forms, and any routes that it found, over 1 eV above another's."}, {"defect": "P as an interstitial, or on a site beside an interstitial Mo atom", "searched": {"PET-MAD": {"starts": 155, "forms": 35, "paths": 48}, "r²SCAN": {"forms": 3, "paths": 2, "further_tops_looked_at": 1}}, "forms": [{"form": "A", "P": {"height_A": 0.0, "neighbours_A": {"Mo": [2.34, 2.34, 2.44, 2.44, 2.44, 2.44, 2.51, 2.51]}, "next_atom_beyond_those_A": 3.15, "Voronoi_volume_A3": 11.9, "from_the_nearest_Mo_site_A": 2.02, "Bader_charge_e": -1.27}, "over_the_lowest_form_eV": {"r²SCAN": 0.0}}, {"form": "B", "P": {"height_A": 1.12, "neighbours_A": {"Mo": [2.33, 2.36, 2.42, 2.46, 2.5, 2.56, 2.57]}, "next_atom_beyond_those_A": 2.99, "Voronoi_volume_A3": 13.4, "from_the_nearest_Mo_site_A": 1.21, "Bader_charge_e": -1.15}, "Mo_atom_farthest_off_a_site": {"height_A": 0.55, "neighbours_A": {"P": [2.33], "Mo": [2.41, 2.54, 2.63, 2.64, 2.74, 2.91, 2.96]}, "next_atom_beyond_those_A": 2.97, "Voronoi_volume_A3": 14.7, "from_the_nearest_Mo_site_A": 1.24}, "P_to_that_A": 2.33, "host_atoms_well_off_their_sites": 1, "over_the_lowest_form_eV": {"r²SCAN": 0.92}}], "lowest_form_over_the_lowest_state_of_P_here_eV": {"r²SCAN": 0.0, "PBEsol": 0.0, "RPBE": 0.0}, "main_hops": [{"hop": 1, "between_forms": ["A", "B"], "atoms_that_move_A": [["P", 2.61], ["Mo", 1.35]], "P_at_the_top": {"height_A": 0.86, "neighbours_A": {"Mo": [2.3, 2.31, 2.38, 2.42, 2.43, 2.66]}, "next_atom_beyond_those_A": 3.09, "Voronoi_volume_A3": 14.1, "Bader_charge_e": -1.03}, "top_over_its_two_ends_eV": {"r²SCAN": [1.83, 0.9]}, "top_over_the_lowest_form_eV": {"r²SCAN": 1.83}}], "lowest_route_along_[001]": {"hops_in_a_repeat": 3, "repeat_A": {"[001]": 1.58, "[1-30]": 4.98}, "highest_hop": 1, "migration_barrier_eV": {"r²SCAN": 1.83, "PBEsol": 1.66, "RPBE": 1.63}}, "lowest_route_along_[1-30]": {"hops_in_a_repeat": 3, "repeat_A": {"[001]": 1.58, "[1-30]": 4.98}, "highest_hop": 1, "migration_barrier_eV": {"r²SCAN": 1.83, "PBEsol": 1.66, "RPBE": 1.63}}}], "result": {"in the perfect crystal": {"carried_in_r²SCAN_by": "P in place of Mo, with one Mo vacancy", "activation_energy_eV": {"r²SCAN": 4.04, "PBEsol": 3.9, "RPBE": 3.62}}, "along [001]": {"carried_in_r²SCAN_by": "P as an interstitial, or on a site beside an interstitial Mo atom", "activation_energy_eV": {"r²SCAN": 1.83, "PBEsol": 1.66, "RPBE": 1.63}}, "along [1-30]": {"carried_in_r²SCAN_by": "P as an interstitial, or on a site beside an interstitial Mo atom", "activation_energy_eV": {"r²SCAN": 1.83, "PBEsol": 1.66, "RPBE": 1.63}}, "segregation_energy_eV_negative_if_bound": {"r²SCAN": -1.61, "PBEsol": -1.46, "RPBE": -1.56}, "easiest_top_over_the_lowest_state_in_the_perfect_crystal_eV": {"r²SCAN": 0.21, "PBEsol": 0.2, "RPBE": 0.08}, "easiest_direction_less_the_perfect_crystal_eV": {"r²SCAN": -2.21, "PBEsol": -2.24, "RPBE": -1.98}, "agreement": "The methods agree on the sign. In r²SCAN, PBEsol and RPBE the activation energy is lower along the boundary. They span 0.26 eV, or 12% of the largest.", "with_the_segregation_energy_counted": {"about": "That difference plus the segregation energy is the change in the activation energy of the flux of P, while it's dilute and in equilibrium with the perfect crystal. A strongly bound one soon fills its sites, and then gains less.", "easiest_direction_less_the_perfect_crystal_eV": {"r²SCAN": -3.82, "PBEsol": -3.7, "RPBE": -3.54}, "agreement": "The methods agree on the sign. In r²SCAN, PBEsol and RPBE that flux has a lower activation energy along the boundary. They span 0.28 eV, or 7% of the largest."}, "log10_rates": {"about": "The common logarithm of (kT/h) exp(−E/kT), per second, with that activation energy as E. The prefactor is assumed, and entropies and correlation are left out, so it may be off by a few powers of ten.", "at_100_C": {"easiest direction": {"r²SCAN": -11.8, "PBEsol": -9.5, "RPBE": -9.1, "spread": 2.7}, "perfect crystal": {"r²SCAN": -41.7, "PBEsol": -39.8, "RPBE": -36.0, "spread": 5.7}}, "at_400_C": {"easiest direction": {"r²SCAN": -0.6, "PBEsol": 0.7, "RPBE": 0.9, "spread": 1.5}, "perfect crystal": {"r²SCAN": -17.1, "PBEsol": -16.1, "RPBE": -14.0, "spread": 3.1}}}}, "structures": {"of": "P as an interstitial, or on a site beside an interstitial Mo atom, at the boundary, relaxed in r²SCAN", "cell_A": [[7.8769, 4.9818, 0.0], [-7.8769, 4.9818, 0.0], [0.0, 0.0, 26.3914]], "boundary_at_z_A": 13.2, "symbols": "Mo Mo Mo Mo Mo Mo Mo Mo Mo Mo Mo Mo Mo Mo Mo Mo Mo Mo Mo Mo Mo Mo Mo Mo Mo Mo Mo Mo Mo Mo Mo Mo Mo Mo Mo Mo Mo Mo Mo Mo Mo Mo Mo Mo Mo Mo Mo Mo Mo Mo Mo Mo Mo Mo Mo Mo Mo Mo Mo Mo Mo Mo Mo Mo Mo Mo Mo Mo Mo Mo Mo Mo Mo Mo Mo Mo Mo Mo Mo Mo Mo Mo Mo Mo Mo Mo Mo Mo Mo Mo Mo Mo Mo Mo Mo Mo Mo Mo Mo Mo Mo Mo Mo Mo Mo Mo Mo Mo Mo Mo Mo Mo Mo Mo Mo Mo Mo Mo Mo Mo Mo Mo Mo Mo Mo Mo Mo Mo Mo Mo P", "lowest_form_A": [[-3.15, 9.43, 0.0], [-3.57, 6.48, 1.19], [-2.73, 6.48, 25.2], [0.0, 9.43, 0.0], [-0.42, 6.48, 1.19], [0.42, 6.48, 25.2], [1.58, 4.44, 0.0], [1.15, 1.5, 1.19], [2.0, 1.5, 25.2], [3.15, 9.43, 0.0], [2.73, 6.48, 1.19], [3.57, 6.48, 25.2], [6.3, 9.43, 0.0], [5.88, 6.48, 1.19], [6.72, 6.48, 25.2], [-1.88, 8.48, 2.1], [-1.89, 5.47, 3.1], [-3.45, 7.48, 4.1], [-1.87, 9.47, 5.08], [-1.86, 6.47, 6.06], [-3.43, 8.47, 7.07], [-3.42, 5.47, 8.05], [-1.83, 7.47, 9.01], [-0.23, 9.51, 10.0], [-3.38, 6.42, 10.94], [-1.74, 8.56, 11.8], [-1.52, 5.49, 13.17], [-1.3, 8.48, 14.42], [-2.92, 6.42, 15.46], [-2.88, 9.49, 16.38], [-1.31, 7.47, 17.35], [-2.88, 5.48, 18.34], [-2.87, 8.47, 19.32], [-1.29, 6.48, 20.32], [-1.28, 9.46, 21.31], [-2.85, 7.48, 22.3], [-4.41, 5.47, 23.3], [-1.27, 8.48, 24.29], [1.27, 8.48, 2.1], [1.26, 5.47, 3.1], [-0.3, 7.48, 4.1], [1.28, 9.46, 5.08], [1.29, 6.47, 6.07], [-0.28, 8.48, 7.06], [-0.27, 5.48, 8.06], [1.32, 7.46, 9.04], [2.88, 9.46, 10.06], [-0.23, 6.44, 11.02], [1.24, 8.45, 11.97], [1.57, 5.51, 13.2], [1.9, 8.44, 14.42], [0.24, 6.47, 15.31], [0.26, 9.47, 16.33], [1.84, 7.47, 17.34], [0.26, 5.49, 18.33], [0.28, 8.48, 19.32], [1.86, 6.48, 20.32], [1.87, 9.46, 21.31], [0.3, 7.48, 22.3], [-1.26, 5.47, 23.3], [1.88, 8.48, 24.29], [2.85, 3.5, 2.1], [2.83, 0.49, 3.1], [1.27, 2.5, 4.1], [2.86, 4.48, 5.08], [2.86, 1.49, 6.07], [1.3, 3.49, 7.07], [1.31, 0.51, 8.06], [2.88, 2.49, 9.04], [4.46, 4.5, 10.02], [1.34, 1.49, 11.08], [2.88, 3.49, 11.97], [3.1, 0.51, 13.22], [3.32, 3.57, 14.59], [1.8, 1.46, 15.37], [1.8, 4.53, 16.39], [3.4, 2.48, 17.39], [1.85, 0.5, 18.34], [1.85, 3.49, 19.33], [3.44, 1.49, 20.33], [3.45, 4.48, 21.31], [1.88, 2.5, 22.3], [0.32, 0.49, 23.29], [3.46, 3.5, 24.29], [4.42, 8.48, 2.1], [4.41, 5.47, 3.1], [2.85, 7.48, 4.1], [4.43, 9.46, 5.08], [4.44, 6.47, 6.07], [2.87, 8.47, 7.07], [2.88, 5.48, 8.07], [4.46, 7.47, 9.05], [6.04, 9.46, 10.06], [2.9, 6.46, 11.08], [4.37, 8.45, 11.98], [4.73, 5.47, 13.2], [5.08, 8.45, 14.41], [3.42, 6.48, 15.33], [3.41, 9.46, 16.34], [5.0, 7.47, 17.34], [3.42, 5.49, 18.33], [3.43, 8.47, 19.32], [5.01, 6.48, 20.32], [5.02, 9.46, 21.32], [3.45, 7.48, 22.29], [1.89, 5.47, 23.3], [5.03, 8.48, 24.3], [7.57, 8.48, 2.1], [7.56, 5.47, 3.1], [6.0, 7.48, 4.1], [7.59, 9.46, 5.08], [7.59, 6.48, 6.07], [6.02, 8.47, 7.08], [6.03, 5.49, 8.06], [7.61, 7.47, 9.05], [9.19, 9.47, 10.06], [6.04, 6.48, 11.07], [7.55, 8.44, 11.98], [7.89, 5.51, 13.19], [8.22, 8.45, 14.42], [6.56, 6.46, 15.32], [6.57, 9.46, 16.34], [8.13, 7.46, 17.35], [6.58, 5.48, 18.33], [6.58, 8.47, 19.32], [8.16, 6.48, 20.32], [8.17, 9.46, 21.31], [6.6, 7.48, 22.29], [5.04, 5.47, 23.3], [8.18, 8.48, 24.29], [-3.15, 7.3, 13.2]], "top_of_the_easiest_route_A": [[-3.15, 9.43, 0.0], [-3.57, 6.48, 1.19], [-2.73, 6.48, 25.2], [0.0, 9.43, 0.0], [-0.42, 6.48, 1.19], [0.42, 6.48, 25.2], [1.58, 4.44, 0.0], [1.15, 1.5, 1.19], [2.0, 1.5, 25.2], [3.15, 9.43, 0.0], [2.73, 6.48, 1.19], [3.57, 6.48, 25.2], [6.3, 9.43, 0.0], [5.88, 6.48, 1.19], [6.72, 6.48, 25.2], [-1.88, 8.5, 2.1], [-1.9, 5.5, 3.1], [-3.46, 7.53, 4.1], [-1.88, 9.53, 5.08], [-1.88, 6.55, 6.06], [-3.46, 8.56, 7.06], [-3.45, 5.59, 8.06], [-1.87, 7.58, 9.02], [-0.28, 9.61, 10.02], [-3.41, 6.61, 11.04], [-1.86, 8.65, 11.82], [-1.64, 5.59, 13.14], [-0.48, 8.04, 14.04], [-2.93, 6.43, 15.3], [-2.85, 9.32, 16.4], [-1.26, 7.37, 17.31], [-2.86, 5.4, 18.31], [-2.84, 8.38, 19.32], [-1.27, 6.4, 20.31], [-1.26, 9.4, 21.31], [-2.83, 7.43, 22.29], [-4.39, 5.44, 23.3], [-1.26, 8.46, 24.29], [1.27, 8.5, 2.1], [1.25, 5.5, 3.1], [-0.31, 7.53, 4.1], [1.27, 9.53, 5.07], [1.27, 6.55, 6.06], [-0.3, 8.56, 7.07], [-0.3, 5.58, 8.07], [1.27, 7.58, 9.04], [2.86, 9.61, 10.02], [-0.27, 6.6, 11.07], [1.26, 8.66, 11.93], [1.43, 5.68, 13.12], [2.28, 8.24, 14.22], [0.35, 6.24, 15.45], [0.35, 9.31, 16.3], [1.91, 7.37, 17.35], [0.28, 5.38, 18.38], [0.31, 8.38, 19.31], [1.88, 6.4, 20.33], [1.89, 9.41, 21.31], [0.32, 7.43, 22.29], [-1.24, 5.44, 23.3], [1.89, 8.46, 24.29], [2.84, 3.52, 2.1], [2.82, 0.52, 3.1], [1.26, 2.55, 4.1], [2.84, 4.54, 5.08], [2.84, 1.57, 6.06], [1.27, 3.58, 7.07], [1.28, 0.61, 8.05], [2.86, 2.6, 9.03], [4.42, 4.63, 10.02], [1.31, 1.64, 11.05], [2.86, 3.58, 11.95], [3.15, 0.68, 13.17], [2.95, 3.49, 14.46], [1.78, 1.3, 15.34], [1.81, 4.36, 16.5], [3.43, 2.38, 17.33], [1.88, 0.39, 18.32], [1.88, 3.39, 19.36], [3.46, 1.42, 20.31], [3.47, 4.42, 21.32], [1.89, 2.44, 22.3], [0.33, 0.45, 23.3], [3.47, 3.48, 24.3], [4.42, 8.5, 2.1], [4.4, 5.5, 3.1], [2.84, 7.53, 4.1], [4.42, 9.53, 5.08], [4.42, 6.55, 6.06], [2.85, 8.56, 7.06], [2.84, 5.59, 8.06], [4.43, 7.58, 9.03], [6.02, 9.61, 10.03], [2.84, 6.62, 11.04], [4.38, 8.63, 11.94], [4.45, 5.86, 13.04], [5.19, 8.33, 14.33], [3.42, 6.29, 15.44], [3.49, 9.38, 16.3], [5.03, 7.36, 17.33], [3.46, 5.39, 18.38], [3.47, 8.39, 19.31], [5.04, 6.4, 20.32], [5.04, 9.4, 21.31], [3.47, 7.43, 22.29], [1.91, 5.44, 23.3], [5.04, 8.46, 24.29], [7.57, 8.5, 2.1], [7.55, 5.51, 3.1], [5.99, 7.53, 4.09], [7.57, 9.53, 5.08], [7.57, 6.55, 6.06], [6.0, 8.56, 7.06], [6.0, 5.59, 8.05], [7.58, 7.58, 9.04], [9.16, 9.6, 10.05], [6.0, 6.63, 11.03], [7.51, 8.6, 11.97], [7.84, 5.73, 13.1], [8.12, 8.39, 14.42], [6.56, 6.25, 15.33], [6.56, 9.35, 16.36], [8.14, 7.33, 17.34], [6.62, 5.37, 18.33], [6.6, 8.38, 19.32], [8.19, 6.4, 20.32], [8.19, 9.4, 21.32], [6.62, 7.43, 22.29], [5.06, 5.44, 23.3], [8.19, 8.46, 24.3], [-2.68, 8.77, 14.05]]}, "run_times": ["search for forms and paths on the learned potential PET-MAD, 13 runs (127 to 131 atoms): 2 to 523 s each on 8 vCPUs (AMD EPYC, Intel Xeon).", "search for forms and paths on the learned potential PET-MAD, 2 runs (129 to 131 atoms): 776 to 1,942 s each on 16 vCPUs (AMD EPYC).", "force constants on the learned potential PET-MAD, from which DFT's optimiser starts, 4 runs (130 to 131 atoms): 36 to 76 s each on 8 vCPUs (AMD EPYC, Intel Xeon).", "r²SCAN relaxations of forms, paths and saddles in the DFT code, 4 runs (130 to 131 atoms): 24 to 65 s each on one H100.", "r²SCAN single point, with a search for lower electronic states, in the DFT code, 11 runs (127 to 131 atoms): 32 to 53 s each on one H100.", "PBEsol stresses of the perfect crystal, for its lattice, in the DFT code (1 atoms): 5 s on 16 vCPUs (AMD EPYC).", "PBEsol single point, with a search for lower electronic states, in the DFT code, 8 runs (127 to 131 atoms): 21 to 29 s each on one H100.", "RPBE stresses of the perfect crystal, for its lattice, in the DFT code (1 atoms): 4 s on 16 vCPUs (AMD EPYC).", "RPBE single point, with a search for lower electronic states, in the DFT code, 8 runs (127 to 131 atoms): 16 to 28 s each on one H100.", "r²SCAN single point, with a search for lower electronic states, in the DFT code, 2 runs (128 to 130 atoms): 265 to 606 s each on 16 vCPUs (AMD EPYC).", "PBEsol single point, with a search for lower electronic states, in the DFT code, 2 runs (128 to 130 atoms): 143 to 260 s each on 16 vCPUs (AMD EPYC).", "RPBE single point, with a search for lower electronic states, in the DFT code, 2 runs (128 to 130 atoms): 108 to 254 s each on 16 vCPUs (AMD EPYC).", "r²SCAN relaxations of forms, paths and saddles in the DFT code, 7 runs (127 to 129 atoms): 489 to 1,175 s each on 8 vCPUs (AMD EPYC 9755)."]}